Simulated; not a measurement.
{"material": "P6/mmm YSi₂(10-10) on I-42d CdSnP₂(100)", "family": "metals on semiconductors and insulators", "design": {"substrate": "CdSnP2", "film": "YSi2 P6/mmm", "fit": 1}, "method": "One abrupt interface between two stoichiometric slabs in vacuum, at 0 K, with the film strained to the substrate. Indices are on the axes of each space group's standard setting. Each crystal was relaxed beforehand in r²SCAN+rVV10 in VASP. The learned potential PET-MAD ranked its faces and endings, and with D3 chose the arrangement, and but for magnetic metals and some other magnets set the film's thinning and inner displacements and each slab's far face, which DFT holds as they are. r²SCAN+rVV10 in our DFT code (PAW, 480 eV, dipole correction) relaxed up to 6 Å on each side of the interface, and the same atoms of each slab alone, for up to three pairs of endings. The values are those of the pair with the highest work of separation less the cost of its two cuts, which is the potential's less what the bare slabs gain in DFT. Band edges are those of the unstrained bulk crystals in HSE06, plus any spin–orbit shift from r²SCAN in VASP, lined up by the atoms' potentials in each slab's middle, and followed to the interface along any field there.", "check_against_measurements": {"summary": "The barriers were compared with published measurements on 249 pairs, whatever face was measured and with a pair's two barriers related by its measured gap, and were 0.45 eV off for electrons and 0.53 for holes (root mean square), with the largest misses on wide gaps. Their differences between two substrates under one metal beat predicting none, though for electrons only narrowly without the gaps of over 5 eV, but those between two metals on one substrate didn't: they were 0.44 eV off against 0.38, though 70% of those measured at 0.2 eV or more had the right sign. The works were compared with those of 62 pairs, mostly from liquid drops on ceramics or glass and then raised by 28% (the median by which the solid metals' calculated surface energies exceed their liquids' measured surface tensions), and were 0.76 J/m² too high on average, most of all on nitrides, SiC and diamond, and their differences were worse than predicting none (1.04 against 0.54 J/m²). The dipole is unchecked. Where two metals' barriers were calculated to differ by 0.65 eV or more, the measured difference was typically a third of that, so a ranking of metals is the calculation's, and may not hold in real contacts. The 25 electron barriers that were calculated at 0.6 eV or less, with 1.5 eV or more for holes, were 0.5 eV too low on average. About a fifth of the library was added after this comparison: most of its magnets, ordered alloys and semimetals, every crystal of over 24 atoms, and those with Pr, Nd or a noble gas. Eleven electron barriers with those metals, seven of them Cr's, were then 0.77 eV off, or 0.43 without Cr on BN, which was 2.2 eV too low. Three more were stopped unfinished.", "properties": {"electron barrier": {"bar": "missed, with an error in a change of substrate of 0.63 eV, against a bar of 0.40 and 1.31 for predicting no change", "least_change_taken_as_resolved": "0.65 eV"}, "hole barrier": {"bar": "missed, with an error in a change of substrate of 0.80 eV, against a bar of 0.40 and 1.71 for predicting no change", "least_change_taken_as_resolved": "0.8 eV"}}, "failed": {"a barrier's change between two metals on one substrate": "an error of 0.44 eV, against a bar of 0.40 and 0.38 for predicting no change", "work of separation": "an error in a change of 1.04 J/m², against a bar of 0.45 and 0.54 for predicting no change"}}, "warnings": ["Nothing tests how far the two crystals would react in time, or whether this interface could be grown. Other faces, endings or oxygen contents can give very different values."], "caution": "Some of these results are doubtful; see the notes after them.", "substrate": {"formula": "CdSnP2", "space_group": "I-42d", "lattice_lengths_A": [5.911, 5.911, 11.564], "face": "(100)", "cells_in_the_ending": 1, "outer_planes_before_relaxing": "P₂, Cd₂Sn₂ at 1.5 Å, P₄ at 3.0 Å (the cut goes through a plane of P₄, and leaves it partly filled, with P₂)", "on_the_relaxed_bare_face": "each element's outermost atom lies at a depth of 0.0 Å for P, 1.5 Å for Sn and 1.7 Å for Cd", "hse06_gap_eV": 1.2, "r2scan_rvv10_gap_without_spin_orbit_coupling_eV": 0.82, "spin_orbit_coupling_included": true, "bare_ionisation_energy_eV": 5.47, "bare_electron_affinity_eV": 4.27}, "film": {"formula": "YSi2", "space_group": "P6/mmm", "lattice_lengths_A": [4.067, 4.067, 3.975], "face": "(10-10)", "cells_in_the_ending": 1, "outer_planes_before_relaxing": "Si, Y at 1.2 Å, Si at 2.3 Å", "on_the_relaxed_bare_face": "each element's outermost atom lies at a depth of 0.0 Å for Si and 1.1 Å for Y", "note": "The lattice lengths are the unstrained crystal's, and the bare levels the strained film's.", "bare_work_function_eV": 4.7}, "fit": "4 cells of YSi₂(10-10) on 1 of CdSnP₂(100), with [1-213] along [010], in 68.4 Å² and 112 atoms; the film is strained by +4.5% and +1.2% in the plane and −2.5% along its normal", "values": {"electron_barrier_eV": 0.3, "hole_barrier_eV": 0.9, "work_of_separation_J_per_m2": 1.41, "shortest_distance_across_A": 2.31, "interface_dipole_eV": 0.13}, "standard_errors": {}, "definitions": {"electron_barrier_eV": "The substrate's conduction edge less the Fermi level.", "hole_barrier_eV": "The Fermi level less the substrate's valence edge.", "work_of_separation_J_per_m2": "The energy to part the interface into two relaxed slabs, with the film still strained.", "shortest_distance_across_A": "The shortest distance between an atom of the substrate and one of the film.", "interface_dipole_eV": "How far joining raises the film's levels against the substrate's, from where a common vacuum level puts them."}, "search": ["the learned potential PET-MAD, with D3's dispersion, relaxed 32 placings, and has a work of separation of 1.50 J/m² for this one", "CdSnP₂ ends, before relaxing and in one cell of its face, in P₂, Cd₂Sn₂ at 1.5 Å, P₄ at 3.0 Å (the cut goes through a plane of P₄, and leaves it partly filled, with P₂)", "YSi₂ ends, before relaxing and in one cell of its face, in Si, Y at 1.2 Å, Si at 2.3 Å"], "other_endings": [], "bonding": "shortest distance across 2.31 Å (Si–P, the film's atom first); contacts within 1.17 times their covalent radii and 0.7 Å of both atoms' shortest: Si–P 4.4 per nm² at 2.31–2.39 Å, Si–Cd 4.4 per nm² at 2.57–2.64 Å, Si–Sn 1.5 per nm² at 2.65 Å, Y–P 4.4 per nm² at 2.93–3.00 Å, Y–Sn 1.5 per nm² at 3.58 Å", "structure": {"cell_A": [[5.911, 0.0, 0.0], [0.0, 11.564, 0.0], [0.0, 0.0, 50.4]], "symbols": "P P Cd Cd Sn Sn P P P P Cd Cd Sn Sn P P P P Cd Cd Sn Sn P P P P Cd Cd Sn Sn P P P P Cd Cd Sn Sn P P P P Cd Cd Sn Sn P P P P Cd Cd Sn Sn P P P P Cd Cd Sn Sn P P Si Y Si Si Y Si Si Y Si Si Y Si Si Y Si Si Y Si Si Y Si Si Y Si Si Y Si Si Y Si Si Y Si Si Y Si Si Y Si Si Y Si Si Y Si Si Y Si", "substrate_atoms": 64, "positions_from_the_learned_potential_A": [[3.88, 8.16, 6.74], [2.32, 9.69, 6.82], [5.4, 2.18, 8.62], [3.31, 6.33, 8.42], [0.06, 8.89, 8.21], [3.44, 0.09, 8.2], [4.55, 10.14, 9.88], [1.64, 1.32, 9.61], [1.31, 7.21, 9.67], [4.41, 4.33, 9.64], [2.92, 8.65, 11.15], [0.1, 0.06, 11.25], [2.9, 2.88, 11.14], [5.89, 5.75, 11.17], [1.48, 4.34, 12.6], [4.48, 7.23, 12.65], [4.39, 1.45, 12.65], [1.48, 10.12, 12.69], [0.0, 2.89, 14.13], [2.96, 5.78, 14.13], [0.0, 8.67, 14.13], [2.96, 0.0, 14.13], [4.43, 10.12, 15.56], [1.52, 1.45, 15.6], [1.43, 7.23, 15.6], [4.43, 4.34, 15.65], [2.96, 8.67, 17.08], [0.0, 0.0, 17.08], [2.96, 2.89, 17.08], [0.0, 5.78, 17.08], [1.48, 4.34, 18.51], [4.48, 7.23, 18.56], [4.39, 1.45, 18.56], [1.48, 10.12, 18.61], [0.0, 2.89, 20.04], [2.96, 5.78, 20.04], [0.0, 8.67, 20.04], [2.96, 0.0, 20.04], [4.43, 10.12, 21.47], [1.52, 1.45, 21.52], [1.43, 7.23, 21.52], [4.43, 4.34, 21.56], [2.96, 8.67, 22.99], [0.0, 0.0, 22.99], [2.96, 2.89, 22.99], [0.0, 5.78, 22.99], [1.48, 4.34, 24.42], [4.48, 7.23, 24.47], [4.39, 1.45, 24.47], [1.48, 10.12, 24.52], [0.02, 2.87, 25.86], [2.95, 5.79, 25.97], [0.01, 8.67, 25.94], [2.97, 11.55, 25.96], [4.43, 10.07, 27.42], [1.5, 1.48, 27.4], [1.4, 7.24, 27.46], [4.56, 4.33, 27.39], [3.02, 8.58, 28.97], [0.05, 11.52, 28.84], [2.97, 2.99, 28.77], [5.82, 5.85, 28.97], [2.1, 4.9, 30.32], [4.16, 1.32, 30.38], [4.41, 7.22, 43.66], [1.46, 7.23, 42.59], [1.48, 4.34, 41.39], [2.94, 5.79, 40.24], [5.9, 5.79, 39.05], [2.94, 5.79, 37.93], [4.42, 7.23, 36.83], [1.53, 7.23, 35.71], [1.42, 4.4, 34.51], [3.03, 5.81, 33.16], [0.06, 5.74, 32.3], [3.73, 6.51, 30.53], [4.41, 1.44, 43.66], [1.46, 1.44, 42.59], [1.48, 10.12, 41.39], [2.94, 0.01, 40.24], [5.9, 0.01, 39.05], [2.94, 0.01, 37.93], [4.42, 1.45, 36.83], [1.41, 1.47, 35.76], [1.79, 10.37, 34.46], [2.9, 0.03, 32.05], [5.86, 11.55, 32.44], [1.64, 10.28, 30.42], [1.45, 4.33, 43.66], [4.42, 4.33, 42.59], [4.43, 1.45, 41.39], [5.9, 2.9, 40.24], [2.94, 2.9, 39.05], [5.9, 2.9, 37.93], [1.47, 4.34, 36.83], [4.35, 4.33, 35.69], [4.07, 1.2, 34.46], [5.73, 2.77, 33.57], [2.76, 2.92, 32.38], [5.72, 2.84, 31.21], [1.45, 10.11, 43.66], [4.42, 10.12, 42.59], [4.43, 7.23, 41.39], [5.9, 8.68, 40.24], [2.94, 8.68, 39.05], [5.9, 8.68, 37.93], [1.47, 10.12, 36.83], [4.46, 10.12, 35.77], [4.49, 7.18, 34.51], [0.13, 8.78, 33.61], [3.12, 8.69, 32.36], [0.12, 8.64, 31.28]], "relaxed_positions_A": [[3.88, 8.16, 6.74], [2.32, 9.69, 6.82], [5.4, 2.18, 8.62], [3.31, 6.33, 8.42], [0.06, 8.89, 8.21], [3.44, 0.09, 8.2], [4.55, 10.14, 9.88], [1.64, 1.32, 9.61], [1.31, 7.21, 9.67], [4.41, 4.33, 9.64], [2.92, 8.65, 11.15], [0.1, 0.06, 11.25], [2.9, 2.88, 11.14], [5.89, 5.75, 11.17], [1.48, 4.34, 12.6], [4.48, 7.23, 12.65], [4.39, 1.45, 12.65], [1.48, 10.12, 12.69], [0.0, 2.89, 14.13], [2.96, 5.78, 14.13], [0.0, 8.67, 14.13], [2.96, 0.0, 14.13], [4.43, 10.12, 15.56], [1.52, 1.45, 15.6], [1.43, 7.23, 15.6], [4.43, 4.34, 15.65], [2.96, 8.67, 17.08], [0.0, 0.0, 17.08], [2.96, 2.89, 17.08], [0.0, 5.78, 17.08], [1.48, 4.34, 18.51], [4.48, 7.23, 18.56], [4.39, 1.45, 18.56], [1.48, 10.12, 18.61], [0.0, 2.89, 20.04], [2.96, 5.78, 20.04], [0.0, 8.67, 20.04], [2.96, 0.0, 20.04], [4.43, 10.12, 21.47], [1.52, 1.45, 21.52], [1.43, 7.23, 21.52], [4.43, 4.34, 21.56], [2.96, 8.67, 22.99], [0.0, 0.0, 22.99], [2.96, 2.89, 22.99], [0.0, 5.78, 22.99], [1.48, 4.34, 24.42], [4.48, 7.23, 24.47], [4.39, 1.45, 24.47], [1.48, 10.12, 24.52], [0.03, 2.86, 25.87], [2.97, 5.77, 25.99], [0.01, 8.67, 25.95], [2.96, 11.56, 25.97], [4.42, 10.08, 27.4], [1.51, 1.49, 27.41], [1.41, 7.24, 27.44], [4.57, 4.31, 27.41], [3.02, 8.59, 28.95], [0.04, 11.53, 28.84], [2.95, 3.01, 28.8], [5.81, 5.89, 28.96], [2.09, 4.95, 30.29], [4.19, 1.33, 30.38], [4.4, 7.21, 43.7], [1.45, 7.21, 42.63], [1.47, 4.33, 41.43], [2.93, 5.78, 40.28], [5.89, 5.78, 39.09], [2.93, 5.78, 37.98], [4.41, 7.22, 36.87], [1.51, 7.24, 35.79], [1.38, 4.36, 34.55], [2.95, 5.78, 33.37], [0.04, 5.75, 32.36], [3.74, 6.55, 30.48], [4.4, 1.43, 43.7], [1.45, 1.43, 42.63], [1.47, 10.11, 41.43], [2.93, -0.0, 40.28], [5.89, -0.01, 39.09], [2.93, -0.0, 37.98], [4.41, 1.44, 36.87], [1.39, 1.47, 35.81], [1.73, 10.29, 34.54], [2.93, 0.04, 31.94], [5.88, 11.55, 32.46], [1.63, 10.25, 30.4], [1.44, 4.32, 43.7], [4.41, 4.32, 42.63], [4.42, 1.43, 41.43], [5.89, 2.89, 40.28], [2.93, 2.89, 39.09], [5.89, 2.89, 37.98], [1.46, 4.33, 36.87], [4.38, 4.32, 35.76], [4.1, 1.22, 34.52], [5.74, 2.76, 33.59], [2.77, 2.94, 32.38], [5.75, 2.87, 31.23], [1.44, 10.1, 43.7], [4.41, 10.1, 42.63], [4.42, 7.22, 41.43], [5.89, 8.67, 40.28], [2.93, 8.67, 39.09], [5.89, 8.67, 37.98], [1.46, 10.11, 36.87], [4.46, 10.09, 35.83], [4.49, 7.18, 34.57], [0.09, 8.77, 33.62], [3.1, 8.66, 32.38], [0.12, 8.62, 31.29]], "largest_force_eV_per_A": 0.037}, "notes_on_the_results": {"known_limit": "Against measurements of liquid metals on crystals with a gap, this method's works of separation did worse than predicting no change. They are those of ideal, clean faces, and can be many times the measured ones, above all on diamond, SiC and nitrides. Our DFT code often warns that a k-mesh, which is shifted off Γ, lacks the crystal's symmetry. For 107 bulk crystals with that warning, the HSE06 gaps were within 0.1 eV of VASP's. Its effect on the slabs is untested. ", "warnings": ["CdSnP₂'s bare levels, and so the dipole, are those of its partly filled plane, and may be far from a real surface's. So may the line-up, where the crystals hardly bond.", "The joined cell has rearranged, moving an atom of Si in YSi₂ by 2.0 Å, and another search could end elsewhere.", "The crystals have begun to react or mix, and the values include that. These atoms have lost at least half of their shortest bonds to their own crystal, and are bonded to the other: 2 Si of YSi₂ (from Si to P)."]}, "run_times": ["structure search with the learned potential PET-MAD and D3 (112 atoms): 229 s on 16 vCPUs (AMD EPYC).", "r²SCAN+rVV10 potentials and edges of a bulk crystal in our DFT code (8 atoms): 12 s on 16 vCPUs (AMD EPYC).", "HSE06 band edges of a bulk crystal in our DFT code (8 atoms): 9 s on 16 vCPUs (AMD EPYC).", "r²SCAN+rVV10 relaxation of a slab in our DFT code, 3 runs (48 to 112 atoms): 156 to 491 s each on 16 vCPUs (Intel Xeon).", "r²SCAN+rVV10 single point of a slab in our DFT code, 3 runs (48 to 112 atoms): 40 to 519 s each on 16 vCPUs (Intel Xeon)."]}